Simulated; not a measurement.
{"material": "P-3m1 HfS₂(0001) on Pn-3m Cu₂O(111)", "family": "junctions of semiconductors and insulators", "design": {"substrate": "Cu2O", "film": "HfS2", "fit": 1}, "method": "One abrupt interface between two stoichiometric slabs in vacuum, at 0 K, with the film strained to the substrate. Indices are on the axes of each space group's standard setting. Each crystal was relaxed beforehand in r²SCAN+rVV10 in VASP. The learned potential PET-MAD ranked its faces and endings, and with D3 chose the arrangement, and but for magnetic metals and some other magnets set the film's thinning and inner displacements and each slab's far face, which DFT holds as they are. r²SCAN+rVV10 in our DFT code (PAW, 480 eV, dipole correction) relaxed up to 6 Å on each side of the interface, and the same atoms of each slab alone, for up to three pairs of endings. The values are those of the pair with the highest work of separation less the cost of its two cuts, which is the potential's less what the bare slabs gain in DFT. Band edges are those of the unstrained bulk crystals in HSE06, plus any spin–orbit shift from r²SCAN in VASP, lined up by the atoms' potentials in each slab's middle, and followed to the interface along any field there.", "check_against_measurements": {"summary": "The valence offsets were compared with published measurements on 103 pairs, whatever face was measured, and the conduction offsets on 40, many of them derived from measured gaps. They were 0.91 and 0.93 eV off (root mean square). Half of the valence offsets were within 0.38 eV, but 19 missed by over 1 eV, and the worst by 3.9 eV. Sorted afterwards, those with a face that is said to be made neutral by a partly filled plane, or with a warning of a field, did no better than predicting no change, and those with a gap of over 6 eV were about 1.2 eV off. The work and the dipole are unchecked. About a fifth of the library was added after this comparison: most of its magnets, ordered alloys and semimetals, every crystal of over 24 atoms, and those with Pr, Nd or a noble gas.", "properties": {"valence offset": {"bar": "missed, with a mean error in a change of 0.92 eV, against a bar of 0.35 and 1.76 for predicting no change", "least_change_taken_as_resolved": "0.95 eV"}, "conduction offset": {"bar": "missed, with a mean error in a change of 0.70 eV, against a bar of 0.35 and 1.42 for predicting no change", "least_change_taken_as_resolved": "0.95 eV"}}}, "warnings": ["Nothing tests how far the two crystals would react in time, or whether this interface could be grown. Other faces, endings or oxygen contents can give very different values."], "caution": "Some of these results are doubtful; see the notes after them.", "substrate": {"formula": "Cu2O", "space_group": "Pn-3m", "lattice_lengths_A": [4.24, 4.24, 4.24], "face": "(111)", "cells_in_the_ending": 1, "outer_planes_before_relaxing": "O, Cu₄ at 0.6 Å, O at 1.2 Å, O at 2.4 Å", "on_the_relaxed_bare_face": "each element's outermost atom lies at a depth of 0.0 Å for O and 0.6 Å for Cu", "hse06_gap_eV": 1.95, "r2scan_rvv10_gap_without_spin_orbit_coupling_eV": 0.79, "spin_orbit_coupling_included": true, "bare_ionisation_energy_eV": 5.74, "bare_electron_affinity_eV": 3.78}, "film": {"formula": "HfS2", "space_group": "P-3m1", "lattice_lengths_A": [3.63, 3.63, 5.885], "face": "(0001)", "cells_in_the_ending": 1, "outer_planes_before_relaxing": "S, Hf at 1.4 Å, S at 2.9 Å", "on_the_relaxed_bare_face": "each element's outermost atom lies at a depth of 0.0 Å for S and 1.5 Å for Hf", "note": "The lattice lengths are the unstrained crystal's, and the bare levels the strained film's.", "hse06_gap_eV": 1.85, "r2scan_rvv10_gap_without_spin_orbit_coupling_eV": 1.33, "spin_orbit_coupling_included": true, "bare_ionisation_energy_eV": 6.62, "bare_electron_affinity_eV": 4.77}, "fit": "3 cells of HfS₂(0001) on 1 of Cu₂O(111), with [01-10] along [10-1], in 31.1 Å² and 90 atoms; the film is strained by −4.6% and −4.6% in the plane and +4.4% along its normal", "values": {"valence_offset_eV": -0.29, "conduction_offset_eV": -0.4, "work_of_separation_J_per_m2": 0.66, "shortest_distance_across_A": 2.25, "interface_dipole_eV": 0.59, "alignment": "staggered (type II), with the lower conduction edge in HfS₂ and the higher valence edge in Cu₂O"}, "standard_errors": {}, "definitions": {"valence_offset_eV": "The film's valence edge less the substrate's.", "conduction_offset_eV": "The film's conduction edge less the substrate's.", "work_of_separation_J_per_m2": "The energy to part the interface into two relaxed slabs, with the film still strained.", "shortest_distance_across_A": "The shortest distance between an atom of the substrate and one of the film.", "interface_dipole_eV": "How far joining raises the film's levels against the substrate's, from where a common vacuum level puts them."}, "search": ["the learned potential PET-MAD, with D3's dispersion, relaxed 32 placings, and has a work of separation of 0.88 J/m² for this one", "Cu₂O ends, before relaxing and in one cell of its face, in O, Cu₄ at 0.6 Å, O at 1.2 Å, O at 2.4 Å", "HfS₂ ends, before relaxing and in one cell of its face, in S, Hf at 1.4 Å, S at 2.9 Å"], "other_endings": [], "bonding": "shortest distance across 2.25 Å (S–Cu, the film's atom first); contacts within 1.17 times their covalent radii and 0.7 Å of both atoms' shortest: S–Cu 6.4 per nm² at 2.25–2.74 Å", "structure": {"cell_A": [[5.996, 0.0, 0.0], [-2.998, 5.193, 0.0], [0.0, 0.0, 57.6]], "symbols": "O Cu Cu Cu Cu O O Cu Cu Cu Cu O O Cu Cu Cu Cu O O Cu Cu Cu Cu O O Cu Cu Cu Cu O O Cu Cu Cu Cu O O Cu Cu Cu Cu O O Cu Cu Cu Cu O O Cu Cu Cu Cu O S Hf S S Hf S S Hf S S Hf S S Hf S S Hf S S Hf S S Hf S S Hf S S Hf S S Hf S S Hf S", "substrate_atoms": 54, "positions_from_the_learned_potential_A": [[3.0, 1.24, 6.91], [0.07, 2.38, 7.8], [4.49, 0.47, 7.58], [1.52, 0.44, 7.57], [2.97, 2.92, 7.58], [3.0, 4.71, 8.07], [-0.02, 3.45, 9.36], [3.0, 4.97, 9.91], [1.47, 2.62, 10.03], [-1.5, 2.6, 10.02], [-0.01, 5.18, 9.94], [2.99, 1.71, 10.54], [0.0, 0.0, 11.74], [3.0, 1.73, 12.36], [-1.5, 4.33, 12.36], [1.5, 4.33, 12.36], [-0.0, 1.73, 12.36], [-0.0, 3.46, 12.97], [3.0, 1.73, 14.19], [-0.0, 3.46, 14.8], [4.5, 0.87, 14.8], [1.5, 0.87, 14.8], [3.0, 3.46, 14.8], [0.0, 0.0, 15.41], [0.0, 3.46, 16.64], [0.0, 0.0, 17.25], [1.5, 2.6, 17.25], [-1.5, 2.6, 17.25], [3.0, -0.0, 17.25], [3.0, 1.73, 17.86], [0.0, 0.0, 19.09], [3.0, 1.73, 19.7], [-1.5, 4.33, 19.7], [1.5, 4.33, 19.7], [0.0, 1.73, 19.7], [0.0, 3.46, 20.31], [3.0, 1.73, 21.53], [0.0, 3.46, 22.15], [4.5, 0.87, 22.15], [1.5, 0.87, 22.15], [3.0, 3.46, 22.15], [0.0, 0.0, 22.71], [0.01, 3.46, 23.97], [2.98, 5.16, 24.52], [1.53, 2.58, 24.6], [4.49, 2.58, 24.64], [3.02, 0.01, 24.62], [3.0, 1.72, 25.36], [2.99, 5.15, 26.34], [2.47, 1.58, 27.21], [-1.44, 4.3, 26.7], [1.5, 4.27, 26.84], [-0.01, 1.74, 26.66], [0.0, 3.41, 27.24], [3.76, 1.38, 50.69], [-0.24, 1.37, 49.17], [1.76, 4.84, 47.66], [3.76, 1.38, 44.63], [-0.24, 1.38, 43.11], [1.76, 4.84, 41.6], [3.76, 1.38, 38.48], [-0.24, 1.38, 36.97], [1.76, 4.84, 35.46], [3.78, 1.38, 32.47], [-0.24, 1.4, 30.93], [1.77, 4.84, 29.44], [0.76, 3.11, 50.69], [2.76, 3.1, 49.17], [1.76, 1.38, 47.66], [0.76, 3.11, 44.63], [2.76, 3.11, 43.11], [1.76, 1.38, 41.6], [0.76, 3.11, 38.48], [2.76, 3.11, 36.97], [1.76, 1.38, 35.46], [0.76, 3.11, 32.47], [2.78, 3.15, 31.03], [1.82, 1.41, 29.34], [-2.24, 4.84, 50.69], [-0.24, 4.84, 49.17], [-1.24, 3.11, 47.66], [-2.24, 4.84, 44.63], [-0.24, 4.84, 43.11], [-1.24, 3.11, 41.6], [-2.24, 4.84, 38.48], [-0.24, 4.84, 36.97], [-1.24, 3.11, 35.46], [-2.22, 4.9, 32.47], [-0.22, 4.84, 30.97], [-1.27, 3.14, 29.51]], "relaxed_positions_A": [[3.0, 1.24, 6.91], [0.07, 2.38, 7.8], [4.49, 0.47, 7.58], [1.52, 0.44, 7.57], [2.97, 2.92, 7.58], [3.0, 4.71, 8.07], [-0.02, 3.45, 9.36], [3.0, 4.97, 9.91], [1.47, 2.62, 10.03], [-1.5, 2.6, 10.02], [-0.01, 5.18, 9.94], [2.99, 1.71, 10.54], [0.0, 0.0, 11.74], [3.0, 1.73, 12.36], [-1.5, 4.33, 12.36], [1.5, 4.33, 12.36], [0.0, 1.73, 12.36], [0.0, 3.46, 12.97], [3.0, 1.73, 14.19], [0.0, 3.46, 14.8], [4.5, 0.87, 14.8], [1.5, 0.87, 14.8], [3.0, 3.46, 14.8], [0.0, 0.0, 15.41], [0.0, 3.46, 16.64], [0.0, 0.0, 17.25], [1.5, 2.6, 17.25], [-1.5, 2.6, 17.25], [3.0, 0.0, 17.25], [3.0, 1.73, 17.86], [0.0, 0.0, 19.09], [3.0, 1.73, 19.7], [-1.5, 4.33, 19.7], [1.5, 4.33, 19.7], [0.0, 1.73, 19.7], [0.0, 3.46, 20.31], [3.0, 1.73, 21.53], [0.0, 3.46, 22.15], [4.5, 0.87, 22.15], [1.5, 0.87, 22.15], [3.0, 3.46, 22.15], [-0.0, 0.0, 22.7], [-0.01, 3.46, 23.97], [2.97, 5.16, 24.52], [1.52, 2.58, 24.61], [4.46, 2.58, 24.61], [3.0, 0.02, 24.61], [2.99, 1.72, 25.37], [2.97, 5.15, 26.35], [2.44, 1.56, 27.23], [-1.47, 4.31, 26.73], [1.47, 4.27, 26.82], [-0.04, 1.74, 26.69], [-0.03, 3.42, 27.26], [3.8, 1.39, 50.7], [-0.19, 1.39, 49.19], [1.8, 4.86, 47.68], [3.8, 1.4, 44.64], [-0.2, 1.4, 43.13], [1.8, 4.86, 41.62], [3.8, 1.4, 38.5], [-0.2, 1.4, 36.99], [1.8, 4.86, 35.47], [3.82, 1.39, 32.52], [-0.21, 1.4, 30.98], [1.81, 4.84, 29.48], [0.8, 3.12, 50.7], [2.8, 3.12, 49.19], [1.8, 1.4, 47.68], [0.8, 3.13, 44.64], [2.8, 3.13, 43.13], [1.8, 1.4, 41.62], [0.8, 3.13, 38.5], [2.8, 3.13, 36.99], [1.8, 1.4, 35.47], [0.8, 3.1, 32.52], [2.8, 3.14, 31.05], [1.86, 1.4, 29.4], [-2.2, 4.86, 50.7], [-0.19, 4.85, 49.19], [-1.2, 3.13, 47.68], [-2.2, 4.86, 44.64], [-0.2, 4.86, 43.13], [-1.2, 3.13, 41.62], [-2.2, 4.86, 38.5], [-0.2, 4.86, 36.99], [-1.2, 3.13, 35.47], [-2.18, 4.89, 32.51], [-0.18, 4.85, 31.03], [-1.22, 3.13, 29.56]], "largest_force_eV_per_A": 0.016}, "notes_on_the_results": {"warnings": ["In the slab of HfS₂, the elements' potentials have shifted from the bulk's by amounts that differ by 0.47 eV, and their mean places its edges.", "The joined cell has next to no gap in r²SCAN, so the offsets depend on how the states there are filled.", "Alone, the slab of Cu₂O has rearranged, moving an atom of Cu by 1.2 Å. Its bare levels are that slab's, and the work is measured against it."]}, "run_times": ["structure search with the learned potential PET-MAD and D3 (90 atoms): 194 s on 16 vCPUs (AMD EPYC).", "r²SCAN+rVV10 potentials and edges of a bulk crystal in our DFT code, 2 runs (3 to 6 atoms): 5 to 6 s each on 16 vCPUs (AMD EPYC).", "HSE06 band edges of a bulk crystal in our DFT code, 2 runs (3 to 6 atoms): 8 to 9 s each on 16 vCPUs (AMD EPYC).", "r²SCAN+rVV10 relaxation of a slab in our DFT code, 3 runs (36 to 90 atoms): 68 to 809 s each on 16 vCPUs (Intel Xeon).", "r²SCAN+rVV10 single point of a slab in our DFT code, 3 runs (36 to 90 atoms): 30 to 213 s each on 16 vCPUs (AMD EPYC, Intel Xeon)."]}